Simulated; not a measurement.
{"formula": "BaGePoO6", "space_group": "P-6c2", "property": "effective masses", "method": {"name": "r²SCAN without spin–orbit coupling or phonons, as the bare bands' conductivity masses, averaged over each edge's carriers at 300 K", "program": "The DFT code and BoltzTraP2 26.3.1", "known_error": "In our tests against HSE06 with spin–orbit coupling, r²SCAN's mean masses were 8% off for the electrons of 12 semiconductors and 13% off for the holes of nine, which were mostly too light."}, "notes": ["A carrier's mass is the harmonic mean over directions.", "The distance to the next band is the least at one k-point, among the states within 0.1 eV of the edge.", "Spin–orbit coupling on its heavy atoms can change the masses markedly.", "The remaining notes are on the crystal's structure and ground state.", "Nearly all the compounds of Po from which the hull is built are copies of like elements' compounds, so a missing competing phase is likelier than usual."], "caution": "The crystal's structure or ground state is in some doubt; see the notes after the results.", "values": {"electron_mass_mₑ": 0.64, "electron_masses_by_direction_mₑ": {"in the ab plane": 0.55, "along c": 0.96}, "electron_density_of_states_mass_mₑ": 0.62, "effective_density_of_conduction_states_at_300_K_per_cm3": 1.2e+19, "conduction_bottom_at": "Γ", "distance_to_the_next_conduction_band_eV": 0.27, "hole_mass_mₑ": 2.4, "hole_masses_by_direction_mₑ": {"in the ab plane": 3.1, "along c": 1.7}, "hole_density_of_states_mass_mₑ": 3.9, "effective_density_of_valence_states_at_300_K_per_cm3": 1.9e+20, "valence_top_at": "K", "distance_to_the_next_valence_band_eV": 0.08}, "structure": {"cell": {"a": 5.258, "c": 11.653}, "sites": [["Ba", "2b", 0, 0, 0.25], ["Ge", "2c", "1/3", "2/3", 0], ["Po", "2e", "2/3", "1/3", 0], ["O", "12l", 0.0195, 0.3951, 0.0961]], "relaxed_in": "r²SCAN", "starting_structure": "a guess, made by putting other elements into another crystal's structure, with its cell estimated from like compounds, by learned potentials and a fit to DFT's volumes"}, "ground_state": {"method": "r²SCAN", "program": "dft", "energy_above_hull_meV_per_atom": 42, "magnetic_order": "none"}, "notes_on_the_results": {"notes": ["The remaining notes are on the crystal's structure and ground state.", "Spin–orbit coupling narrows the gap in r²SCAN little, if at all. In our tests on such compounds of Pb, Bi or Po, that gap was typically 20 to 30% narrower than HSE06's, which may itself be too wide."]}, "run_times": {"this_property": ["r²SCAN single point with band energies (18 atoms, 50 k-points, bands at 30 k-points): 18 s on 4 vCPUs (AMD EPYC).", "r²SCAN single point with band energies, 4 runs (18 atoms, 50 k-points): from 18 s (bands at 154 k-points) to 37 s (bands at 320 k-points) on 16 vCPUs, summing to 1.9 min.", "BoltzTraP2, band interpolation and Boltzmann transport (18 atoms, 10 bands, 228 irreducible k-points): 6 s on 4 vCPUs (AMD EPYC).", "Together these used 33 vCPU-minutes."]}}